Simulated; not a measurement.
{"series": "Thermal ALD from Rh(acac)(CO)2 and AlH3(N(CH3)3)", "what_changes": "the film or its face", "about": "These values are gathered from the members' own records, and the series may have further members that aren't given here. A pair of members is compared in the methods that have both. The methods disagree on it if two put it in opposite orders, each by more than any stated margin, and it's otherwise too close to tell if one is within that margin. Signs are counted likewise. A percentage is null where the mean size is within the margin. Agreement between methods doesn't show that they're right.", "quantities": [{"quantity": "the lowest temperature at which one dose of the precursor by itself leaves a C atom a nm² in broken ligands, in K", "methods_and_checks": ["Our own mean-field simulations of thermal ALD on one face of the film, every 25 °C from 50 to 650 °C, with rate constants from plane-wave DFT: rev-vdW-DF2's structures and vibrations, and each functional's single points. Doses are 10 Pa of the precursor for 2 s and 100 Pa of each co-reactant for 10 s. optB88-vdW is close kin to rev-vdW-DF2, and RPBE has no dispersion, which can give a molecule a false barrier to landing. The model has only the film's own surface and buries free carbon only where a quantity says so, so it can miss the decomposition that ends a real window. It assumes that by-products never return, so that an uphill cycle can run, that a dose of Si or B limits itself, and that just one layer of a compound film can react in a cycle, and mixes freely. It also assumes that H and a co-reactant's own species don't crowd the precursor's, though in DFT's layers they do. Many windows rest on that, so a note gives rev-vdW-DF2's value with shared crowding where it differs. Each cycle has its own list of steps, whose choice can change a carbon-bearing precursor's growth hundreds of times, and decide whether there is any. A full layer can jam, since a step's products need their whole size in it, which can give a false lack of growth. Growth can be very sensitive to those sizes: making one residue 7% smaller cut one cycle's a hundredfold, and giving fragments that differ only in H their own sizes, in place of one, moved some onsets by over 200 K, in several functionals alike. Growth counts as the film's where it's near its composition, the precursor doesn't go on depositing with its residues, and no one foreign solid stays favoured, with over one atom a nm² of its foreign elements on the face, through all the doses (in unlimited growth, the precursor's) of the last cycle, or of most of the last ones where they swing. One usually is after some dose, so a real film may be impure. Growth doesn't count as self-limited where a longer dose of the precursor, or of a co-reactant with Al or Zn, was found to raise the deposit steeply, to several layers. All four functionals put every checked deposition from a halide, a carbonyl or RuO4 too far uphill, by about half of its enthalpy's mean size, so a lack of growth, or etching, may be false even where they agree. This model missed our pass mark against published processes (70% of each outcome right, and temperatures within 50 K, better than guessing their median and 75% in order). So did an earlier version, whose cases guided its changes. It ran at its own doses, on flat faces, and is fitted to no case, but wasn't built blind to any. Growth counted, self-limited or not, at any temperature that the paper tried, unless one foreign solid stayed favoured. The figures are rev-vdW-DF2's. Its new cases are too few for a pass. Of 6 processes that grew the metal, it grew it in 3, but all of those are just old cases with one more dose. In 6 that grew an oxide or a nitride, it grew no metal, but nothing else either. For 7 precursors, its temperatures of decomposition were a mean 219 K from the published ones (42% of the absolute temperature; +162 K with its sign), or 120 K (23%; +40 K) if their carbon can become graphite, against 85 K for guessing their median. Many of the published ones are only upper bounds, and one is disputed. On the old cases, which are no test of the changes, it grew the metal in 19 of the 24 that did (RPBE in 4, and rev-vdW-DF2 in 2 if every adsorbate crowds every other), and wrongly in 3 of the 11 that didn't. It was off by 78 K (16%; +58 K) in 18 lowest reported temperatures of growth, against 47 K for guessing, and by 267 K (50%; +255 K) in 8 of decomposition, or 126 K (24%; +37 K) with graphite, against 86 K. Temperatures outside 50 to 650 °C count as those ends, and without graphite 9 of the 15 precursors didn't decompose below 650 °C. Most of the processes that grew the metal burn the ligands of Ru, Rh or Ir, and none confirms the model's growth from a chloride, or of a silicide or an aluminide. The model also missed our pass mark on published processes for Co, Cu, Ni, Pt, W and four nitrides, with no silicide or aluminide among them. They were listed beforehand, but the model was then changed after runs on closely related cycles, and a few weren't calculated. In rev-vdW-DF2 it grew the metal in 13 of 15 that did (7 if every adsorbate crowds every other, and 4 in RPBE), though two of those were only a Cu precursor's own decomposition. The count stayed at 13 until more of nitrogen's steps were added, which made it 14, but that came after these results had been seen, so the gain is no test. It grew the metal in just 2 of 12 more that had been set aside as poorer tests. It grew a conducting nitride in 2 of 10 that did, and only from 450 °C. Of 28 that gave an oxide, another nitride or nothing, it wrongly grew the conductor in 11 (4 with that crowding), and nothing in 14. With O₂ or O₃ as the only co-reactant, all 12 processes of Co, Cu, Ni and W really gave oxides, but it gave the metal in 7. It was off by a mean 122 K (23% of the absolute temperature; +89 K with its sign) in 11 lowest reported temperatures of growth, most of all on the nitrides, against 79 K for guessing their median. In 11 temperatures of decomposition, many only bounds and none on Cu or Ni, it was off by 264 K (51%; +264 K), or 135 K (26%; +84 K) with graphite, against 66 K. Those figures count as 650 °C the 2 that didn't grow below that, and the 7 that didn't decompose (1 with graphite)."], "members": [{"member": "Rh(111)", "note": "Perhaps lower in rev-vdW-DF2, r²SCAN+rVV10, optB88-vdW and RPBE. The precursor's carbon has no sink in the model's main runs, so any that stays shuts the face, and limits the growth by assumption. A lack of deposition by the precursor alone, or a window's upper end, is therefore no sign that it's stable. In the other limit, if its carbon can also become graphite with no barrier, which may be too easy, the precursor alone first goes on depositing at 150 °C in rev-vdW-DF2. Only bare C atoms and chains become graphite, so any other fragments can jam the face, and delay that by over 100 K. Near or below the simulated amounts of CHC*, DFT's layers rebuild the face or react, so their saturation is unsure, and a real face may go on reacting.", "rev-vdW-DF2": 323.0, "r²SCAN+rVV10": 323.0, "optB88-vdW": 323.0, "RPBE": 323.0}, {"member": "RhAl(110)", "note": "Perhaps lower in rev-vdW-DF2, r²SCAN+rVV10, optB88-vdW and RPBE. The precursor's carbon has no sink in the model's main runs, so any that stays shuts the face, and limits the growth by assumption. A lack of deposition by the precursor alone, or a window's upper end, is therefore no sign that it's stable. In the other limit, if its carbon can also become graphite with no barrier, which may be too easy, the precursor alone still stops up to 650 °C in rev-vdW-DF2. Other residues, or fragments that don't reach bare C, can still shut the face, so that is no sign of stability either. Near or below the simulated amounts of O*, DFT's layers rebuild the face or react, so their saturation is unsure, and a real face may go on reacting.", "rev-vdW-DF2": 323.0, "r²SCAN+rVV10": 323.0, "optB88-vdW": 323.0, "RPBE": 323.0}], "agreement": {"margin": 25.0, "all methods but RPBE": {"on_each_member's_sign": {"agree": 2, "disagree": 0}, "on_each_pair's_order": {"agree": 0, "disagree": 0, "too_close_to_tell": 1}}, "all methods": {"on_each_member's_sign": {"agree": 2, "disagree": 0}, "on_each_pair's_order": {"agree": 0, "disagree": 0, "too_close_to_tell": 1}}, "r²SCAN+rVV10 against rev-vdW-DF2": {"on_each_member's_sign": {"agree": 2, "disagree": 0}, "on_each_pair's_order": {"agree": 0, "disagree": 0, "too_close_to_tell": 1}, "mean_difference": 0.0, "mean_absolute_difference_as_percent_of_the_mean_size": 0.0, "mean_absolute_difference_in_changes_between_members_as_percent_of_their_mean_size": null}, "optB88-vdW against rev-vdW-DF2": {"on_each_member's_sign": {"agree": 2, "disagree": 0}, "on_each_pair's_order": {"agree": 0, "disagree": 0, "too_close_to_tell": 1}, "mean_difference": 0.0, "mean_absolute_difference_as_percent_of_the_mean_size": 0.0, "mean_absolute_difference_in_changes_between_members_as_percent_of_their_mean_size": null}, "RPBE against rev-vdW-DF2": {"on_each_member's_sign": {"agree": 2, "disagree": 0}, "on_each_pair's_order": {"agree": 0, "disagree": 0, "too_close_to_tell": 1}, "mean_difference": 0.0, "mean_absolute_difference_as_percent_of_the_mean_size": 0.0, "mean_absolute_difference_in_changes_between_members_as_percent_of_their_mean_size": null}}}, {"quantity": "the width of the film's window of self-limited growth up to 400 °C, in K (25 for each temperature in it)", "methods_and_checks": ["Our own mean-field simulations of thermal ALD on one face of the film, every 25 °C from 50 to 650 °C, with rate constants from plane-wave DFT: rev-vdW-DF2's structures and vibrations, and each functional's single points. Doses are 10 Pa of the precursor for 2 s and 100 Pa of each co-reactant for 10 s. optB88-vdW is close kin to rev-vdW-DF2, and RPBE has no dispersion, which can give a molecule a false barrier to landing. The model has only the film's own surface and buries free carbon only where a quantity says so, so it can miss the decomposition that ends a real window. It assumes that by-products never return, so that an uphill cycle can run, that a dose of Si or B limits itself, and that just one layer of a compound film can react in a cycle, and mixes freely. It also assumes that H and a co-reactant's own species don't crowd the precursor's, though in DFT's layers they do. Many windows rest on that, so a note gives rev-vdW-DF2's value with shared crowding where it differs. Each cycle has its own list of steps, whose choice can change a carbon-bearing precursor's growth hundreds of times, and decide whether there is any. A full layer can jam, since a step's products need their whole size in it, which can give a false lack of growth. Growth can be very sensitive to those sizes: making one residue 7% smaller cut one cycle's a hundredfold, and giving fragments that differ only in H their own sizes, in place of one, moved some onsets by over 200 K, in several functionals alike. Growth counts as the film's where it's near its composition, the precursor doesn't go on depositing with its residues, and no one foreign solid stays favoured, with over one atom a nm² of its foreign elements on the face, through all the doses (in unlimited growth, the precursor's) of the last cycle, or of most of the last ones where they swing. One usually is after some dose, so a real film may be impure. Growth doesn't count as self-limited where a longer dose of the precursor, or of a co-reactant with Al or Zn, was found to raise the deposit steeply, to several layers. All four functionals put every checked deposition from a halide, a carbonyl or RuO4 too far uphill, by about half of its enthalpy's mean size, so a lack of growth, or etching, may be false even where they agree. This model missed our pass mark against published processes (70% of each outcome right, and temperatures within 50 K, better than guessing their median and 75% in order). So did an earlier version, whose cases guided its changes. It ran at its own doses, on flat faces, and is fitted to no case, but wasn't built blind to any. Growth counted, self-limited or not, at any temperature that the paper tried, unless one foreign solid stayed favoured. The figures are rev-vdW-DF2's. Its new cases are too few for a pass. Of 6 processes that grew the metal, it grew it in 3, but all of those are just old cases with one more dose. In 6 that grew an oxide or a nitride, it grew no metal, but nothing else either. For 7 precursors, its temperatures of decomposition were a mean 219 K from the published ones (42% of the absolute temperature; +162 K with its sign), or 120 K (23%; +40 K) if their carbon can become graphite, against 85 K for guessing their median. Many of the published ones are only upper bounds, and one is disputed. On the old cases, which are no test of the changes, it grew the metal in 19 of the 24 that did (RPBE in 4, and rev-vdW-DF2 in 2 if every adsorbate crowds every other), and wrongly in 3 of the 11 that didn't. It was off by 78 K (16%; +58 K) in 18 lowest reported temperatures of growth, against 47 K for guessing, and by 267 K (50%; +255 K) in 8 of decomposition, or 126 K (24%; +37 K) with graphite, against 86 K. Temperatures outside 50 to 650 °C count as those ends, and without graphite 9 of the 15 precursors didn't decompose below 650 °C. Most of the processes that grew the metal burn the ligands of Ru, Rh or Ir, and none confirms the model's growth from a chloride, or of a silicide or an aluminide. The model also missed our pass mark on published processes for Co, Cu, Ni, Pt, W and four nitrides, with no silicide or aluminide among them. They were listed beforehand, but the model was then changed after runs on closely related cycles, and a few weren't calculated. In rev-vdW-DF2 it grew the metal in 13 of 15 that did (7 if every adsorbate crowds every other, and 4 in RPBE), though two of those were only a Cu precursor's own decomposition. The count stayed at 13 until more of nitrogen's steps were added, which made it 14, but that came after these results had been seen, so the gain is no test. It grew the metal in just 2 of 12 more that had been set aside as poorer tests. It grew a conducting nitride in 2 of 10 that did, and only from 450 °C. Of 28 that gave an oxide, another nitride or nothing, it wrongly grew the conductor in 11 (4 with that crowding), and nothing in 14. With O₂ or O₃ as the only co-reactant, all 12 processes of Co, Cu, Ni and W really gave oxides, but it gave the metal in 7. It was off by a mean 122 K (23% of the absolute temperature; +89 K with its sign) in 11 lowest reported temperatures of growth, most of all on the nitrides, against 79 K for guessing their median. In 11 temperatures of decomposition, many only bounds and none on Cu or Ni, it was off by 264 K (51%; +264 K), or 135 K (26%; +84 K) with graphite, against 66 K. Those figures count as 650 °C the 2 that didn't grow below that, and the 7 that didn't decompose (1 with graphite)."], "members": [{"member": "Rh(111)", "note": "The precursor's carbon has no sink in the model's main runs, so any that stays shuts the face, and limits the growth by assumption. A lack of deposition by the precursor alone, or a window's upper end, is therefore no sign that it's stable. In the other limit, if its carbon can also become graphite with no barrier, which may be too easy, the precursor alone first goes on depositing at 150 °C in rev-vdW-DF2. Only bare C atoms and chains become graphite, so any other fragments can jam the face, and delay that by over 100 K. Near or below the simulated amounts of CHC*, DFT's layers rebuild the face or react, so their saturation is unsure, and a real face may go on reacting.", "rev-vdW-DF2": 0.0, "r²SCAN+rVV10": 0.0, "optB88-vdW": 0.0, "RPBE": 0.0}, {"member": "RhAl(110)", "note": "The precursor's carbon has no sink in the model's main runs, so any that stays shuts the face, and limits the growth by assumption. A lack of deposition by the precursor alone, or a window's upper end, is therefore no sign that it's stable. In the other limit, if its carbon can also become graphite with no barrier, which may be too easy, the precursor alone still stops up to 650 °C in rev-vdW-DF2. Other residues, or fragments that don't reach bare C, can still shut the face, so that is no sign of stability either. In rev-vdW-DF2 at 325 and 400 °C a dose converts or removes nearly all of the main solid in the one layer within reach, so with a deeper reach it might go on. Near or below the simulated amounts of O*, DFT's layers rebuild the face or react, so their saturation is unsure, and a real face may go on reacting.", "rev-vdW-DF2": 0.0, "r²SCAN+rVV10": 0.0, "optB88-vdW": 0.0, "RPBE": 0.0}], "agreement": {"margin": 25.0, "all methods but RPBE": {"on_each_member's_sign": {"agree": 0, "disagree": 0, "too_close_to_tell": 2}, "on_each_pair's_order": {"agree": 0, "disagree": 0, "too_close_to_tell": 1}}, "all methods": {"on_each_member's_sign": {"agree": 0, "disagree": 0, "too_close_to_tell": 2}, "on_each_pair's_order": {"agree": 0, "disagree": 0, "too_close_to_tell": 1}}, "r²SCAN+rVV10 against rev-vdW-DF2": {"on_each_member's_sign": {"agree": 0, "disagree": 0, "too_close_to_tell": 2}, "on_each_pair's_order": {"agree": 0, "disagree": 0, "too_close_to_tell": 1}, "mean_difference": 0.0, "mean_absolute_difference_as_percent_of_the_mean_size": null, "mean_absolute_difference_in_changes_between_members_as_percent_of_their_mean_size": null}, "optB88-vdW against rev-vdW-DF2": {"on_each_member's_sign": {"agree": 0, "disagree": 0, "too_close_to_tell": 2}, "on_each_pair's_order": {"agree": 0, "disagree": 0, "too_close_to_tell": 1}, "mean_difference": 0.0, "mean_absolute_difference_as_percent_of_the_mean_size": null, "mean_absolute_difference_in_changes_between_members_as_percent_of_their_mean_size": null}, "RPBE against rev-vdW-DF2": {"on_each_member's_sign": {"agree": 0, "disagree": 0, "too_close_to_tell": 2}, "on_each_pair's_order": {"agree": 0, "disagree": 0, "too_close_to_tell": 1}, "mean_difference": 0.0, "mean_absolute_difference_as_percent_of_the_mean_size": null, "mean_absolute_difference_in_changes_between_members_as_percent_of_their_mean_size": null}}}]}